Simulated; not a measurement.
{"formula": "Cs4SrGe3Se9", "space_group": "R3", "property": "orbital make-up of the electronic states", "method": {"name": "r²SCAN+rVV10, with Löwdin's projections of the states", "program": "our DFT code", "known_error": "In our tests on 61 crystals, our DFT code and VASP agreed within 0.05 eV on a centre and 1 point on a share nine times in ten, but another choice of orbitals often changes a share by 10 to 60% of itself, and typically moves a centre by 0.1 eV, or by 0.3 for an early metal's d and 0.7 for a metal's p."}, "notes": ["Our DFT code projects the states on free atoms' orbitals, made orthogonal by Löwdin's method, and our own script averages over energy, so counts and shares are approximate.", "A shell's centre is the mean energy of the middle 80% of its filled states, over all its element's atoms, and its marks are the means around their 10% and 90% points. Its count includes its share of the bonds, so a formally empty shell has one too.", "Energies are from the valence-band top, and states are counted down to −17 eV. A shell may have gaps between its marks, so its centre is a mean and needn't be a level. Weight in a distant band can pull a mark far out, and the centre too.", "The shares of the highest filled and the lowest empty state are means over any states that are degenerate with them. Those within 0.3 eV can differ, since a flatter band nearby can outweigh that state.", "The rest of the states lies in shells that aren't named, such as most elements' outer s, or in no orbital, as between the atoms. Most metals' empty p shells aren't projected on, so their neighbours' counts and shares take in part of that weight.", "The empty d shell of Sr is projected on for the shares, and not for the counts.", "The empty d shell of Cs isn't projected on, so the other atoms' shares take in part of that weight.", "The d shell of Sr is wide enough to take in part of the neighbours' states, so its weight in the filled states can be too high.", "These states are calculated without spin–orbit coupling, which would split Cs 5p and Se 4p.", "The remaining notes are on the crystal's structure and ground state.", "The gap in r²SCAN+rVV10 is typically 20 to 30% too narrow, by our tests."], "structure": {"cell": {"a": 14.29, "c": 9.449}, "sites": [["Cs", "3a", 0, 0, 0], ["Cs", "9b", 0.0031, 0.4424, 0.3245], ["Sr", "3a", 0, 0, 0.4611], ["Ge", "9b", 0.0103, 0.5732, 0.9266], ["Se", "9b", 0.0169, 0.5937, 0.673], ["Se", "9b", 0.0459, 0.2033, 0.2899], ["Se", "9b", 0.1763, 0.1217, 0.6896]], "relaxed_in": "r²SCAN+rVV10", "starting_structure": "a guess, made by putting other elements into another crystal's structure, and relaxing or resizing it with learned potentials"}, "values": {"filled_shells": {"Cs 5p": {"electrons_per_atom": 6.0, "centre_eV": -7.82, "lower_mark_eV": -8.3, "upper_mark_eV": -7.5}, "Ge 4s": {"electrons_per_atom": 1.3, "centre_eV": -9.07, "lower_mark_eV": -13.6, "upper_mark_eV": -6.2}, "Ge 4p": {"electrons_per_atom": 2.3, "centre_eV": null, "lower_mark_eV": null, "upper_mark_eV": -2.1}, "Se 4p": {"electrons_per_atom": 4.8, "centre_eV": -1.42, "lower_mark_eV": -4.5, "upper_mark_eV": -0.2}}, "shares_within_0.3_eV_of_the_valence_band_top_percent": {"Se 4p": 95, "Sr 4d": 1, "Ge 4p": 1, "the rest": 3}, "shares_within_0.3_eV_of_the_conduction_band_bottom_percent": {"Se 4p": 50, "Ge 4s": 29, "Sr 4d": 6, "Ge 4p": 3, "the rest": 13}, "shares_of_the_highest_filled_state_percent": {"Se 4p": 96, "the rest": 3}, "shares_of_the_lowest_empty_state_percent": {"Se 4p": 42, "Ge 4s": 22, "Ge 4p": 2, "Sr 4d": 1, "the rest": 33}}, "ground_state": {"method": "r²SCAN+rVV10", "program": "our DFT code", "energy_above_hull_meV_per_atom": 0, "magnetic_order": "none"}, "notes_on_the_results": {"notes": ["Part of Ge 4p lies far down, among the s bands, which pull its lower mark down to −12.1 eV, and can pull its centre too, which comes out at −5.00 eV, so neither is given as a value.", "The highest energy at which Cs 5p holds most of the states is −7.44 eV, with no empty range between that and the next filled states."]}, "run_times": {"this_property": ["Our DFT code, r²SCAN+rVV10 single point with density of states, 2 runs (17 atoms, 4×4×4 k-mesh, 8×8×8 k-mesh for the density of states): 1.9 to 2.1 min each on 16 vCPUs (Intel Xeon).", "Of these, the runs added for the analysis of the shells (methods run: r²SCAN+rVV10) used 30 vCPU-minutes.", "Of these, the runs added for the analysis of the band edges (methods run: r²SCAN+rVV10) used 34 vCPU-minutes.", "A calculation may also rest on runs that weren't added for it."]}}